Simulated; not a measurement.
{"material": "P2₁/c La₂SiO₅(100) on R-3m BaSiF₆(10-10)", "family": "junctions of semiconductors and insulators", "design": {"substrate": "BaSiF6", "film": "La2SiO5", "fit": 1}, "method": "One abrupt interface between two stoichiometric slabs in vacuum, at 0 K, with the film strained to the substrate. Indices are on the axes of each space group's standard setting. Each crystal was relaxed beforehand in r²SCAN+rVV10 in VASP. The learned potential PET-MAD ranked its faces and endings, and with D3 chose the arrangement, and but for magnetic metals and some other magnets set the film's thinning and inner displacements and each slab's far face, which DFT holds as they are. r²SCAN+rVV10 in our DFT code (PAW, 480 eV, dipole correction) relaxed up to 6 Å on each side of the interface, and the same atoms of each slab alone, for up to three pairs of endings. The values are those of the pair with the highest work of separation less the cost of its two cuts, which is the potential's less what the bare slabs gain in DFT. Band edges are those of the unstrained bulk crystals in HSE06, plus any spin–orbit shift from r²SCAN in VASP, lined up by the atoms' potentials in each slab's middle, and followed to the interface along any field there.", "check_against_measurements": {"summary": "The valence offsets were compared with published measurements on 103 pairs, whatever face was measured, and the conduction offsets on 40, many of them derived from measured gaps. They were 0.91 and 0.93 eV off (root mean square). Half of the valence offsets were within 0.38 eV, but 19 missed by over 1 eV, and the worst by 3.9 eV. Sorted afterwards, those with a face that is said to be made neutral by a partly filled plane, or with a warning of a field, did no better than predicting no change, and those with a gap of over 6 eV were about 1.2 eV off. The work and the dipole are unchecked. About a fifth of the library was added after this comparison: most of its magnets, ordered alloys and semimetals, every crystal of over 24 atoms, and those with Pr, Nd or a noble gas.", "properties": {"valence offset": {"bar": "missed, with a mean error in a change of 0.92 eV, against a bar of 0.35 and 1.76 for predicting no change", "least_change_taken_as_resolved": "0.95 eV"}, "conduction offset": {"bar": "missed, with a mean error in a change of 0.70 eV, against a bar of 0.35 and 1.42 for predicting no change", "least_change_taken_as_resolved": "0.95 eV"}}}, "warnings": ["Only those faces of La₂SiO₅ that have small cells were tried, so it may have one of lower energy.", "Nothing tests how far the two crystals would react in time, or whether this interface could be grown. Other faces, endings or oxygen contents can give very different values."], "substrate": {"formula": "BaSiF6", "space_group": "R-3m", "lattice_lengths_A": [7.131, 7.131, 6.939], "face": "(10-10)", "cells_in_the_ending": 1, "outer_planes_before_relaxing": "F, F₂ at 0.7 Å, BaSi at 1.4 Å, F₃ at 2.1 Å", "on_the_relaxed_bare_face": "each element's outermost atom lies at a depth of 0.0 Å for F, 1.3 Å for Si and 1.4 Å for Ba", "hse06_gap_eV": 10.32, "r2scan_rvv10_gap_without_spin_orbit_coupling_eV": 8.84, "spin_orbit_coupling_included": true, "bare_ionisation_energy_eV": 10.56, "bare_electron_affinity_eV": 0.25}, "film": {"formula": "La2SiO5", "space_group": "P2_1/c", "lattice_lengths_A": [9.279, 7.502, 7.012], "face": "(100)", "cells_in_the_ending": 1, "outer_planes_before_relaxing": "La₂O₂, O₂ at 0.4 Å, Si₂O₂ at 1.0 Å, O₄ at 2.6 Å", "on_the_relaxed_bare_face": "each element's outermost atom lies at a depth of 0.0 Å for O, 0.1 Å for La and 0.7 Å for Si", "note": "The lattice lengths are the unstrained crystal's, and the bare levels the strained film's.", "hse06_gap_eV": 6.24, "r2scan_rvv10_gap_without_spin_orbit_coupling_eV": 5.07, "spin_orbit_coupling_included": true, "bare_ionisation_energy_eV": 6.17, "bare_electron_affinity_eV": -0.07}, "fit": "1 cell of La₂SiO₅(100) on 1 of BaSiF₆(10-10), with [001] along [0001], in 49.5 Å² and 168 atoms; the film is strained by −1.0% and −4.9% in the plane and +3.5% along its normal", "values": {"valence_offset_eV": 3.33, "conduction_offset_eV": -0.75, "work_of_separation_J_per_m2": 0.58, "shortest_distance_across_A": 2.62, "interface_dipole_eV": -1.07, "alignment": "straddling (type I), with the lower conduction edge in La₂SiO₅ and the higher valence edge in La₂SiO₅"}, "standard_errors": {}, "definitions": {"valence_offset_eV": "The film's valence edge less the substrate's.", "conduction_offset_eV": "The film's conduction edge less the substrate's.", "work_of_separation_J_per_m2": "The energy to part the interface into two relaxed slabs, with the film still strained.", "shortest_distance_across_A": "The shortest distance between an atom of the substrate and one of the film.", "interface_dipole_eV": "How far joining raises the film's levels against the substrate's, from where a common vacuum level puts them."}, "search": ["the learned potential PET-MAD, with D3's dispersion, relaxed 32 placings, and has a work of separation of 0.66 J/m² for this one", "BaSiF₆ ends, before relaxing and in one cell of its face, in F, F₂ at 0.7 Å, BaSi at 1.4 Å, F₃ at 2.1 Å", "La₂SiO₅ ends, before relaxing and in one cell of its face, in La₂O₂, O₂ at 0.4 Å, Si₂O₂ at 1.0 Å, O₄ at 2.6 Å"], "other_endings": [], "bonding": "shortest distance across 2.62 Å (La–F, the film's atom first); contacts within 1.17 times their covalent radii and 0.7 Å of both atoms' shortest: La–F 4.0 per nm² at 2.62–2.66 Å, O–Ba 4.0 per nm² at 2.73–3.03 Å, Si–Ba 2.0 per nm² at 3.42 Å", "structure": {"cell_A": [[6.939, 0.0, 0.0], [0.0, 7.131, 0.0], [0.0, 0.0, 60.48]], "symbols": "F F F Ba Si F F F F F F Ba Si F F F F F F Ba Si F F F F F F Ba Si F F F F F F Ba Si F F F F F F Ba Si F F F F F F Ba Si F F F F F F Ba Si F F F F F F Ba Si F F F O O La La O O Si Si O O O O O O La La La La O O O O O O Si Si O O La La O O O O La La O O Si Si O O O O O O La La La La O O O O O O Si Si O O La La O O O O La La O O Si Si O O O O O O La La La La O O O O O O Si Si O O La La O O", "substrate_atoms": 72, "positions_from_the_learned_potential_A": [[4.62, 7.13, 7.27], [6.69, 1.18, 7.93], [6.7, 5.97, 7.93], [2.18, 0.0, 8.75], [5.69, 0.0, 8.56], [4.69, 5.93, 9.29], [4.68, 1.2, 9.29], [0.15, 3.57, 9.39], [6.65, 0.01, 10.01], [2.2, 4.74, 9.93], [2.19, 2.39, 9.93], [4.72, 3.57, 10.71], [1.2, 3.57, 10.67], [0.26, 2.37, 11.43], [0.26, 4.76, 11.43], [2.46, 7.13, 11.43], [2.27, 3.57, 11.99], [4.46, 1.18, 12.11], [4.46, 5.95, 12.11], [6.92, 0.0, 12.77], [3.47, 7.13, 12.8], [2.47, 5.94, 13.49], [2.47, 1.19, 13.49], [4.78, 3.57, 13.49], [4.47, 7.13, 14.17], [6.78, 4.75, 14.17], [6.78, 2.38, 14.17], [2.31, 3.57, 14.86], [5.78, 3.57, 14.86], [4.78, 2.38, 15.54], [4.78, 4.75, 15.54], [0.16, 7.13, 15.55], [6.78, 3.57, 16.23], [2.16, 1.19, 16.23], [2.16, 5.94, 16.23], [4.63, 7.13, 16.92], [1.16, 7.13, 16.92], [0.16, 5.94, 17.6], [0.16, 1.19, 17.6], [2.47, 3.57, 17.61], [2.16, 7.13, 18.29], [4.47, 4.75, 18.29], [4.47, 2.38, 18.29], [6.94, 3.57, 18.98], [3.47, 3.57, 18.98], [2.47, 2.38, 19.66], [2.47, 4.75, 19.66], [4.78, 7.13, 19.66], [4.47, 3.57, 20.35], [6.78, 1.19, 20.35], [6.78, 5.94, 20.35], [2.3, 0.0, 20.98], [5.78, 0.01, 21.03], [4.79, 5.95, 21.74], [4.77, 1.2, 21.7], [0.05, 3.47, 21.97], [6.78, 0.02, 22.41], [2.05, 4.72, 22.42], [2.08, 2.33, 22.58], [4.54, 3.57, 23.03], [1.14, 3.56, 23.27], [0.19, 2.42, 24.12], [0.14, 4.76, 23.97], [2.66, 7.04, 23.71], [2.21, 3.67, 24.54], [4.65, 1.13, 24.33], [4.64, 5.88, 24.57], [0.2, 7.09, 25.22], [3.63, 7.13, 25.07], [2.62, 6.07, 25.88], [2.66, 1.3, 25.66], [4.62, 0.21, 26.45], [3.61, 2.33, 53.2], [0.14, 2.69, 53.21], [3.5, 0.01, 53.13], [0.03, 5.01, 53.12], [5.8, 0.23, 53.16], [2.34, 4.79, 53.16], [3.4, 3.74, 52.51], [6.87, 1.27, 52.51], [1.25, 0.28, 52.42], [4.72, 4.74, 52.42], [3.13, 3.46, 50.87], [6.6, 1.56, 50.87], [3.56, 7.03, 50.82], [0.09, 5.11, 50.82], [1.26, 6.98, 49.97], [4.73, 5.17, 49.97], [4.46, 1.65, 49.55], [0.99, 3.36, 49.55], [2.24, 1.58, 48.68], [5.7, 3.43, 48.68], [2.53, 5.31, 48.62], [6.0, 6.84, 48.62], [4.56, 1.18, 47.09], [1.09, 3.84, 47.09], [2.34, 4.91, 47.05], [5.8, 0.11, 47.05], [0.1, 1.0, 46.47], [3.58, 4.02, 46.47], [2.41, 1.73, 46.23], [5.88, 3.29, 46.23], [2.12, 6.13, 46.04], [5.58, 6.02, 46.04], [0.73, 2.46, 44.37], [4.19, 2.56, 44.37], [0.42, 6.85, 44.19], [3.89, 5.3, 44.18], [2.73, 0.45, 43.94], [6.2, 4.56, 43.94], [0.5, 3.68, 43.36], [3.97, 1.34, 43.36], [5.21, 0.27, 43.32], [1.75, 4.74, 43.32], [0.3, 3.3, 41.78], [3.77, 1.72, 41.78], [0.59, 6.96, 41.72], [4.06, 5.18, 41.72], [5.3, 6.98, 40.85], [1.83, 5.17, 40.85], [1.54, 1.6, 40.46], [5.01, 3.42, 40.45], [6.25, 1.62, 39.59], [2.78, 3.4, 39.59], [6.54, 5.28, 39.53], [3.07, 6.87, 39.53], [1.63, 1.18, 37.99], [5.1, 3.84, 37.98], [6.34, 4.91, 37.94], [2.87, 0.11, 37.95], [4.11, 1.0, 37.37], [0.64, 4.02, 37.37], [6.42, 1.73, 37.12], [2.95, 3.29, 37.12], [6.12, 6.13, 36.94], [2.65, 6.02, 36.94], [4.73, 2.46, 35.27], [1.26, 2.56, 35.27], [4.43, 6.85, 35.08], [0.96, 5.3, 35.08], [6.74, 0.45, 34.83], [3.27, 4.56, 34.84], [4.51, 3.68, 34.26], [1.04, 1.34, 34.26], [2.28, 0.27, 34.22], [5.75, 4.74, 34.22], [4.33, 3.26, 32.71], [0.81, 1.73, 32.69], [4.59, 7.02, 32.62], [1.13, 5.22, 32.65], [2.39, 6.94, 31.61], [5.84, 5.25, 31.79], [5.56, 1.64, 31.32], [2.08, 3.42, 31.43], [3.28, 1.66, 30.55], [6.73, 3.52, 30.5], [3.72, 5.02, 30.62], [0.21, 7.03, 30.32], [5.56, 1.28, 28.88], [2.09, 3.92, 28.96], [3.37, 4.96, 28.98], [6.88, 0.28, 28.72], [0.94, 1.37, 28.0], [4.5, 4.09, 28.21], [3.3, 1.61, 28.18], [6.8, 3.69, 28.21], [3.0, 6.49, 28.72], [6.77, 6.08, 27.83]], "relaxed_positions_A": [[4.62, 7.13, 7.27], [6.69, 1.18, 7.93], [6.7, 5.97, 7.93], [2.18, 0.0, 8.75], [5.69, 0.0, 8.56], [4.69, 5.93, 9.29], [4.68, 1.2, 9.29], [0.15, 3.57, 9.39], [6.65, 0.01, 10.01], [2.2, 4.74, 9.93], [2.19, 2.39, 9.93], [4.72, 3.57, 10.71], [1.2, 3.57, 10.67], [0.26, 2.37, 11.43], [0.26, 4.76, 11.43], [2.46, 7.13, 11.43], [2.27, 3.57, 11.99], [4.46, 1.18, 12.11], [4.46, 5.95, 12.11], [6.92, 0.0, 12.77], [3.47, 7.13, 12.8], [2.47, 5.94, 13.49], [2.47, 1.19, 13.49], [4.78, 3.57, 13.49], [4.47, 7.13, 14.17], [6.78, 4.75, 14.17], [6.78, 2.38, 14.17], [2.31, 3.57, 14.86], [5.78, 3.57, 14.86], [4.78, 2.38, 15.54], [4.78, 4.75, 15.54], [0.16, 7.13, 15.55], [6.78, 3.57, 16.23], [2.16, 1.19, 16.23], [2.16, 5.94, 16.23], [4.63, 7.13, 16.92], [1.16, 7.13, 16.92], [0.16, 5.94, 17.6], [0.16, 1.19, 17.6], [2.47, 3.57, 17.61], [2.16, 7.13, 18.29], [4.47, 4.75, 18.29], [4.47, 2.38, 18.29], [6.94, 3.57, 18.98], [3.47, 3.57, 18.98], [2.47, 2.38, 19.66], [2.47, 4.75, 19.66], [4.78, 7.13, 19.66], [4.47, 3.57, 20.35], [6.78, 1.19, 20.35], [6.78, 5.94, 20.35], [2.3, 0.0, 21.03], [5.78, 0.01, 21.04], [4.78, 5.95, 21.72], [4.77, 1.2, 21.68], [0.07, 3.5, 21.91], [6.78, 0.02, 22.41], [2.07, 4.73, 22.39], [2.1, 2.35, 22.51], [4.58, 3.58, 23.07], [1.15, 3.57, 23.23], [0.2, 2.42, 24.05], [0.17, 4.76, 23.93], [2.7, 7.06, 23.67], [2.24, 3.67, 24.49], [4.66, 1.18, 24.32], [4.69, 5.92, 24.53], [0.23, 7.09, 25.33], [3.66, 7.15, 25.05], [2.66, 6.05, 25.81], [2.66, 1.29, 25.64], [4.63, 0.22, 26.42], [3.59, 2.31, 53.25], [0.12, 2.67, 53.25], [3.47, -0.0, 53.17], [0.01, 4.99, 53.17], [5.78, 0.22, 53.2], [2.31, 4.77, 53.2], [3.38, 3.73, 52.55], [6.85, 1.26, 52.55], [1.23, 0.26, 52.46], [4.7, 4.72, 52.46], [3.11, 3.44, 50.91], [6.58, 1.55, 50.92], [3.54, 7.02, 50.87], [0.07, 5.1, 50.87], [1.24, 6.97, 50.01], [4.71, 5.16, 50.01], [4.44, 1.64, 49.6], [0.97, 3.35, 49.59], [2.21, 1.57, 48.72], [5.68, 3.42, 48.72], [2.5, 5.29, 48.67], [5.97, 6.83, 48.67], [4.54, 1.17, 47.14], [1.07, 3.83, 47.13], [2.31, 4.89, 47.09], [5.78, 0.1, 47.1], [0.08, 0.98, 46.52], [3.55, 4.01, 46.52], [2.39, 1.72, 46.27], [5.86, 3.27, 46.27], [2.09, 6.12, 46.09], [5.56, 6.01, 46.08], [0.7, 2.44, 44.42], [4.17, 2.55, 44.42], [0.4, 6.84, 44.23], [3.87, 5.28, 44.23], [2.71, 0.44, 43.98], [6.18, 4.55, 43.99], [0.48, 3.66, 43.41], [3.95, 1.32, 43.41], [5.19, 0.26, 43.37], [1.72, 4.73, 43.37], [0.28, 3.29, 41.82], [3.75, 1.7, 41.82], [0.57, 6.95, 41.76], [4.04, 5.17, 41.76], [5.28, 6.97, 40.9], [1.81, 5.15, 40.9], [1.52, 1.59, 40.5], [4.99, 3.4, 40.5], [6.23, 1.6, 39.64], [2.76, 3.39, 39.64], [6.52, 5.27, 39.58], [3.05, 6.85, 39.58], [1.61, 1.17, 38.03], [5.08, 3.83, 38.03], [6.32, 4.89, 37.99], [2.85, 0.1, 37.99], [4.09, 0.98, 37.41], [0.62, 4.01, 37.41], [6.4, 1.72, 37.17], [2.93, 3.27, 37.17], [6.1, 6.12, 36.98], [2.62, 6.01, 36.98], [4.71, 2.44, 35.31], [1.24, 2.55, 35.31], [4.41, 6.84, 35.13], [0.94, 5.28, 35.12], [6.71, 0.44, 34.88], [3.25, 4.55, 34.88], [4.49, 3.66, 34.3], [1.01, 1.32, 34.3], [2.26, 0.26, 34.26], [5.73, 4.73, 34.26], [4.31, 3.26, 32.74], [0.79, 1.71, 32.72], [4.57, 7.02, 32.63], [1.11, 5.19, 32.66], [2.36, 6.93, 31.69], [5.82, 5.22, 31.85], [5.54, 1.62, 31.35], [2.07, 3.4, 31.46], [3.26, 1.63, 30.56], [6.72, 3.51, 30.53], [3.69, 5.03, 30.62], [0.2, 7.01, 30.32], [5.55, 1.27, 28.89], [2.07, 3.88, 28.97], [3.35, 4.94, 28.98], [6.86, 0.26, 28.72], [0.91, 1.34, 27.94], [4.47, 4.06, 28.2], [3.28, 1.58, 28.21], [6.76, 3.67, 28.25], [2.97, 6.45, 28.64], [6.75, 6.06, 27.82]], "largest_force_eV_per_A": 0.079}, "run_times": ["structure search with the learned potential PET-MAD and D3 (168 atoms): 413 s on 16 vCPUs (Intel Xeon).", "r²SCAN+rVV10 potentials and edges of a bulk crystal in our DFT code, 2 runs (8 to 32 atoms): 7 to 19 s each on 16 vCPUs (Intel Xeon).", "HSE06 band edges of a bulk crystal in our DFT code (8 atoms): 8 s on 16 vCPUs (AMD EPYC).", "HSE06 band edges of a bulk crystal in our DFT code (32 atoms): 12 s on 60 vCPUs (AMD EPYC).", "r²SCAN+rVV10 relaxation of a slab in our DFT code, 3 runs (72 to 168 atoms): 87 to 290 s each on 16 vCPUs (AMD EPYC, Intel Xeon).", "r²SCAN+rVV10 single point of a slab in our DFT code, 3 runs (72 to 168 atoms): 45 to 206 s each on 16 vCPUs (AMD EPYC)."]}